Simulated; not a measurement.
{"series": "Ordered monolayers: R = 11-aminoundecyl; bare Ni(111); 3.85 molecules per nm²", "what_changes": "the head", "about": "These values are gathered from the members' own records, and the series may have further members that aren't given here. A pair of members is compared in the methods that have both. The methods disagree on it if two put it in opposite orders, each by more than any stated margin, and it's otherwise too close to tell if one is within that margin. Signs are counted likewise. A percentage is null where the mean size is within the margin. Agreement between methods doesn't show that they're right.", "quantities": [{"quantity": "the energy of the equation, per molecule, in eV", "methods_and_checks": ["Plane-wave PAW DFT in VASP 6.6.1, at 0 K with no vibrations. rev-vdW-DF2 relaxed the structures, and r²SCAN+rVV10, optB88-vdW and BEEF-vdW are single points on those. These calculations missed our marks against measured monolayers, as their changes of work function are off by 69 to 87%, mostly too negative, and their energies are unchecked. A second, harder search of 55 random layers found a packing over 0.1 eV lower for 3 of them, by up to 0.3 eV (16%). It moved their changes of work function, which depend strongly on the packing, by about 0.14 eV (12%) on average, and by up to 1.6 eV."], "members": [{"member": "R–COOH → RCOO* + ½ H₂", "rev-vdW-DF2": -1.83, "r²SCAN+rVV10": -2.17, "optB88-vdW": -2.33, "BEEF-vdW": -1.41}, {"member": "R–PO(OH)₂ → RPO₃H* + ½ H₂", "rev-vdW-DF2": -2.33, "r²SCAN+rVV10": -2.77, "optB88-vdW": -2.86, "BEEF-vdW": -1.65}, {"member": "R–SH → RS* + ½ H₂", "rev-vdW-DF2": -2.6, "r²SCAN+rVV10": -2.75, "optB88-vdW": -2.91, "BEEF-vdW": -1.95}], "agreement": {"margin": 0.1, "all methods": {"on_each_member's_sign": {"agree": 3, "disagree": 0}, "on_each_pair's_order": {"agree": 2, "disagree": 0, "too_close_to_tell": 1}}, "r²SCAN+rVV10 against rev-vdW-DF2": {"on_each_member's_sign": {"agree": 3, "disagree": 0}, "on_each_pair's_order": {"agree": 2, "disagree": 0, "too_close_to_tell": 1}, "mean_difference": -0.31, "mean_absolute_difference_as_percent_of_the_mean_size": 13.8, "mean_absolute_difference_in_changes_between_members_as_percent_of_their_mean_size": 37.7}, "optB88-vdW against rev-vdW-DF2": {"on_each_member's_sign": {"agree": 3, "disagree": 0}, "on_each_pair's_order": {"agree": 2, "disagree": 0, "too_close_to_tell": 1}, "mean_difference": -0.447, "mean_absolute_difference_as_percent_of_the_mean_size": 19.8, "mean_absolute_difference_in_changes_between_members_as_percent_of_their_mean_size": 28.6}, "BEEF-vdW against rev-vdW-DF2": {"on_each_member's_sign": {"agree": 3, "disagree": 0}, "on_each_pair's_order": {"agree": 3, "disagree": 0}, "mean_difference": 0.583, "mean_absolute_difference_as_percent_of_the_mean_size": 25.9, "mean_absolute_difference_in_changes_between_members_as_percent_of_their_mean_size": 33.8}}}, {"quantity": "the change of work function, in eV", "methods_and_checks": ["Plane-wave PAW DFT in VASP 6.6.1, at 0 K with no vibrations. rev-vdW-DF2 relaxed the structures, and r²SCAN+rVV10, optB88-vdW and BEEF-vdW are single points on those. These calculations missed our marks against measured monolayers, as their changes of work function are off by 69 to 87%, mostly too negative, and their energies are unchecked. A second, harder search of 55 random layers found a packing over 0.1 eV lower for 3 of them, by up to 0.3 eV (16%). It moved their changes of work function, which depend strongly on the packing, by about 0.14 eV (12%) on average, and by up to 1.6 eV."], "members": [{"member": "R–COOH → RCOO* + ½ H₂", "rev-vdW-DF2": -1.96, "r²SCAN+rVV10": -1.87, "optB88-vdW": -1.91, "BEEF-vdW": -1.77}, {"member": "R–PO(OH)₂ → RPO₃H* + ½ H₂", "rev-vdW-DF2": -1.76, "r²SCAN+rVV10": -1.7, "optB88-vdW": -1.72, "BEEF-vdW": -1.58}, {"member": "R–SH → RS* + ½ H₂", "rev-vdW-DF2": -2.41, "r²SCAN+rVV10": -2.34, "optB88-vdW": -2.37, "BEEF-vdW": -2.22}], "agreement": {"margin": 0.3, "all methods": {"on_each_member's_sign": {"agree": 3, "disagree": 0}, "on_each_pair's_order": {"agree": 2, "disagree": 0, "too_close_to_tell": 1}}, "r²SCAN+rVV10 against rev-vdW-DF2": {"on_each_member's_sign": {"agree": 3, "disagree": 0}, "on_each_pair's_order": {"agree": 2, "disagree": 0, "too_close_to_tell": 1}, "mean_difference": 0.0733, "mean_absolute_difference_as_percent_of_the_mean_size": 3.6, "mean_absolute_difference_in_changes_between_members_as_percent_of_their_mean_size": 4.6}, "optB88-vdW against rev-vdW-DF2": {"on_each_member's_sign": {"agree": 3, "disagree": 0}, "on_each_pair's_order": {"agree": 2, "disagree": 0, "too_close_to_tell": 1}, "mean_difference": 0.0433, "mean_absolute_difference_as_percent_of_the_mean_size": 2.1, "mean_absolute_difference_in_changes_between_members_as_percent_of_their_mean_size": 1.5}, "BEEF-vdW against rev-vdW-DF2": {"on_each_member's_sign": {"agree": 3, "disagree": 0}, "on_each_pair's_order": {"agree": 2, "disagree": 0, "too_close_to_tell": 1}, "mean_difference": 0.187, "mean_absolute_difference_as_percent_of_the_mean_size": 9.1, "mean_absolute_difference_in_changes_between_members_as_percent_of_their_mean_size": 1.5}}}]}